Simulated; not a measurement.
{"material": "I-42d CuInTe₂(110) on Pbcm PbO(100)", "family": "junctions of semiconductors and insulators", "design": {"substrate": "PbO", "film": "CuInTe2", "fit": 1}, "method": "One abrupt interface between two stoichiometric slabs in vacuum, at 0 K, with the film strained to the substrate. Indices are on the axes of each space group's standard setting. Each crystal was relaxed beforehand in r²SCAN+rVV10 in VASP. The learned potential PET-MAD ranked its faces and endings, and with D3 chose the arrangement, and but for magnetic metals and some other magnets set the film's thinning and inner displacements and each slab's far face, which DFT holds as they are. r²SCAN+rVV10 in our DFT code (PAW, 480 eV, dipole correction) relaxed up to 6 Å on each side of the interface, and the same atoms of each slab alone, for up to three pairs of endings. The values are those of the pair with the highest work of separation less the cost of its two cuts, which is the potential's less what the bare slabs gain in DFT. Band edges are those of the unstrained bulk crystals in HSE06, plus any spin–orbit shift from r²SCAN in VASP, lined up by the atoms' potentials in each slab's middle, and followed to the interface along any field there.", "check_against_measurements": {"summary": "The valence offsets were compared with published measurements on 103 pairs, whatever face was measured, and the conduction offsets on 40, many of them derived from measured gaps. They were 0.91 and 0.93 eV off (root mean square). Half of the valence offsets were within 0.38 eV, but 19 missed by over 1 eV, and the worst by 3.9 eV. Sorted afterwards, those with a face that is said to be made neutral by a partly filled plane, or with a warning of a field, did no better than predicting no change, and those with a gap of over 6 eV were about 1.2 eV off. The work and the dipole are unchecked. About a fifth of the library was added after this comparison: most of its magnets, ordered alloys and semimetals, every crystal of over 24 atoms, and those with Pr, Nd or a noble gas.", "properties": {"valence offset": {"bar": "missed, with a mean error in a change of 0.92 eV, against a bar of 0.35 and 1.76 for predicting no change", "least_change_taken_as_resolved": "0.95 eV"}, "conduction offset": {"bar": "missed, with a mean error in a change of 0.70 eV, against a bar of 0.35 and 1.42 for predicting no change", "least_change_taken_as_resolved": "0.95 eV"}}}, "known_limit": "Our DFT code often warns that a k-mesh, which is shifted off Γ, lacks the crystal's symmetry. For 107 bulk crystals with that warning, the HSE06 gaps were within 0.1 eV of VASP's. Its effect on the slabs is untested.", "warnings": ["Nothing tests how far the two crystals would react in time, or whether this interface could be grown. Other faces, endings or oxygen contents can give very different values."], "substrate": {"formula": "PbO", "space_group": "Pbcm", "lattice_lengths_A": [5.915, 5.502, 4.724], "face": "(100)", "cells_in_the_ending": 1, "outer_planes_before_relaxing": "Pb₂, O₂ at 0.6 Å, O₂ at 2.2 Å, Pb₂ at 2.7 Å", "on_the_relaxed_bare_face": "each element's outermost atom lies at a depth of 0.0 Å for Pb and 0.6 Å for O", "hse06_gap_eV": 2.9, "r2scan_rvv10_gap_without_spin_orbit_coupling_eV": 2.45, "spin_orbit_coupling_included": true, "bare_ionisation_energy_eV": 5.45, "bare_electron_affinity_eV": 2.55}, "film": {"formula": "CuInTe2", "space_group": "I-42d", "lattice_lengths_A": [6.209, 6.209, 12.407], "face": "(110)", "cells_in_the_ending": 1, "outer_planes_before_relaxing": "CuInTe, Te at 0.3 Å, CuInTe at 2.3 Å, Te at 2.5 Å", "on_the_relaxed_bare_face": "each element's outermost atom lies at a depth of 0.0 Å for Te, 0.9 Å for Cu and 1.0 Å for In", "note": "The lattice lengths are the unstrained crystal's, and the bare levels the strained film's.", "hse06_gap_eV": 0.83, "r2scan_rvv10_gap_without_spin_orbit_coupling_eV": 0.46, "spin_orbit_coupling_included": true, "bare_ionisation_energy_eV": 5.01, "bare_electron_affinity_eV": 4.18}, "fit": "2 cells of CuInTe₂(110) on 4 of PbO(100), with [1-1-1] along [01-1], in 104.0 Å² and 216 atoms; the film is strained by +0.2% and −4.7% in the plane and +2.1% along its normal", "values": {"valence_offset_eV": 0.54, "conduction_offset_eV": -1.53, "work_of_separation_J_per_m2": 0.24, "shortest_distance_across_A": 3.8, "interface_dipole_eV": 0.1, "alignment": "straddling (type I), with the lower conduction edge in CuInTe₂ and the higher valence edge in CuInTe₂"}, "standard_errors": {}, "definitions": {"valence_offset_eV": "The film's valence edge less the substrate's.", "conduction_offset_eV": "The film's conduction edge less the substrate's.", "work_of_separation_J_per_m2": "The energy to part the interface into two relaxed slabs, with the film still strained.", "shortest_distance_across_A": "The shortest distance between an atom of the substrate and one of the film.", "interface_dipole_eV": "How far joining raises the film's levels against the substrate's, from where a common vacuum level puts them."}, "search": ["the learned potential PET-MAD, with D3's dispersion, relaxed 32 placings, and has a work of separation of 0.26 J/m² for this one", "PbO ends, before relaxing and in one cell of its face, in Pb₂, O₂ at 0.6 Å, O₂ at 2.2 Å, Pb₂ at 2.7 Å", "CuInTe₂ ends, before relaxing and in one cell of its face, in CuInTe, Te at 0.3 Å, CuInTe at 2.3 Å, Te at 2.5 Å"], "other_endings": [], "bonding": "shortest distance across 3.80 Å (Te–Pb, the film's atom first); contacts within 1.17 times their covalent radii and 0.7 Å of both atoms' shortest: none", "structure": {"cell_A": [[4.724, 5.502, 0.0], [-9.448, 11.004, 0.0], [0.0, 0.0, 60.48]], "symbols": "Pb Pb O O O O Pb Pb Pb Pb O O O O Pb Pb Pb Pb O O O O Pb Pb Pb Pb O O O O Pb Pb Pb Pb O O O O Pb Pb Pb Pb O O O O Pb Pb Pb Pb O O O O Pb Pb Pb Pb O O O O Pb Pb Pb Pb O O O O Pb Pb Pb Pb O O O O Pb Pb Pb Pb O O O O Pb Pb Pb Pb O O O O Pb Pb Pb Pb O O O O Pb Pb Pb Pb O O O O Pb Pb Pb Pb O O O O Pb Pb Pb Pb O O O O Pb Pb Te Cu In Te Te Cu In Te Te Cu In Te Te Cu In Te Te Cu In Te Te Cu In Te Te Cu In Te Te Cu In Te Te Cu In Te Te Cu In Te Te Cu In Te Te Cu In Te Te Cu In Te Te Cu In Te Te Cu In Te Te Cu In Te Te Cu In Te Te Cu In Te Te Cu In Te Te Cu In Te Te Cu In Te Te Cu In Te", "substrate_atoms": 128, "positions_from_the_learned_potential_A": [[-1.17, 8.29, 6.83], [-3.53, 10.92, 6.83], [-1.17, 10.48, 7.39], [-3.53, 8.73, 7.39], [-3.53, 5.99, 8.98], [-1.17, 7.73, 8.99], [-3.53, 8.17, 9.55], [-1.17, 5.54, 9.55], [-1.18, 8.31, 12.76], [-3.54, 10.95, 12.76], [-1.18, 10.5, 13.33], [-3.54, 8.76, 13.33], [-3.54, 6.01, 14.92], [-1.18, 7.75, 14.92], [-3.54, 8.2, 15.49], [-1.18, 5.56, 15.49], [-1.18, 8.31, 18.67], [-3.54, 10.95, 18.67], [-1.18, 10.5, 19.24], [-3.54, 8.76, 19.24], [-3.54, 6.01, 20.84], [-1.18, 7.75, 20.84], [-3.54, 8.2, 21.41], [-1.18, 5.56, 21.41], [-1.21, 8.3, 24.62], [-3.57, 10.94, 24.63], [-1.19, 10.48, 25.19], [-3.56, 8.75, 25.16], [-3.55, 5.99, 26.78], [-1.2, 7.74, 26.76], [-3.56, 8.19, 27.34], [-1.2, 5.55, 27.33], [-5.89, 8.29, 6.83], [-8.25, 10.92, 6.83], [-5.89, 10.48, 7.39], [-3.53, 14.24, 7.39], [-3.53, 11.49, 8.98], [-5.89, 7.73, 8.99], [-3.53, 13.67, 9.55], [-1.17, 11.04, 9.55], [-5.9, 8.31, 12.76], [-8.27, 10.95, 12.76], [-5.9, 10.5, 13.33], [-3.54, 14.26, 13.33], [-3.54, 11.51, 14.92], [-5.9, 7.75, 14.92], [-3.54, 13.7, 15.49], [-1.18, 11.06, 15.49], [-5.9, 8.31, 18.67], [-8.27, 10.95, 18.67], [-5.9, 10.5, 19.24], [-3.54, 14.26, 19.24], [-3.54, 11.51, 20.84], [-5.9, 7.75, 20.84], [-3.54, 13.7, 21.41], [-1.18, 11.06, 21.41], [-5.93, 8.3, 24.62], [-8.3, 10.95, 24.63], [-5.92, 10.48, 25.18], [-3.56, 14.26, 25.18], [-3.56, 11.48, 26.78], [-5.91, 7.73, 26.76], [-3.56, 13.68, 27.34], [-1.21, 11.05, 27.36], [-5.89, 13.79, 6.83], [1.19, 5.42, 6.83], [3.56, 4.98, 7.39], [1.19, 3.23, 7.39], [-8.26, 11.49, 8.98], [-5.89, 13.23, 8.99], [1.2, 2.67, 9.55], [-5.89, 11.04, 9.55], [-5.9, 13.81, 12.76], [1.18, 5.44, 12.76], [3.54, 5.0, 13.33], [1.18, 3.25, 13.33], [-8.27, 11.51, 14.92], [-5.9, 13.25, 14.92], [1.18, 2.69, 15.49], [-5.9, 11.06, 15.49], [-5.9, 13.81, 18.67], [1.18, 5.44, 18.67], [3.54, 5.0, 19.24], [1.18, 3.25, 19.24], [-8.27, 11.51, 20.84], [-5.9, 13.25, 20.84], [1.18, 2.69, 21.41], [-5.9, 11.06, 21.41], [-5.93, 13.8, 24.64], [1.17, 5.45, 24.62], [3.53, 4.99, 25.18], [1.17, 3.27, 25.19], [-8.3, 11.52, 26.77], [-5.91, 13.25, 26.78], [1.15, 2.7, 27.36], [-5.95, 11.05, 27.35], [-1.17, 2.79, 6.83], [-3.53, 5.42, 6.83], [-1.17, 4.98, 7.39], [1.19, 8.73, 7.39], [1.19, 5.99, 8.98], [-1.17, 2.22, 8.99], [1.2, 8.17, 9.55], [3.56, 5.54, 9.55], [-1.18, 2.81, 12.76], [-3.54, 5.44, 12.76], [-1.18, 5.0, 13.33], [1.18, 8.76, 13.33], [1.18, 6.01, 14.92], [-1.18, 2.25, 14.92], [1.18, 8.2, 15.49], [3.54, 5.56, 15.49], [-1.18, 2.81, 18.67], [-3.54, 5.44, 18.67], [-1.18, 5.0, 19.24], [1.18, 8.76, 19.24], [1.18, 6.01, 20.84], [-1.18, 2.25, 20.84], [1.18, 8.2, 21.41], [3.54, 5.56, 21.41], [-1.2, 2.81, 24.62], [-3.57, 5.45, 24.63], [-1.19, 5.0, 25.16], [1.17, 8.76, 25.16], [1.17, 6.03, 26.76], [-1.2, 2.27, 26.76], [1.14, 8.22, 27.33], [3.51, 5.58, 27.35], [-5.06, 14.79, 53.5], [2.69, 5.46, 52.67], [-3.18, 3.93, 52.7], [-1.39, 2.15, 53.65], [0.73, 4.87, 51.22], [-0.42, 2.54, 51.31], [-1.33, 6.76, 51.07], [-7.64, 12.15, 50.91], [-1.66, 2.41, 49.03], [1.01, 9.43, 48.88], [2.16, 5.3, 48.86], [-5.13, 14.53, 48.71], [-7.5, 11.78, 46.79], [-1.35, 6.69, 46.62], [-0.19, 2.57, 46.62], [0.72, 5.19, 46.48], [-5.19, 14.82, 44.53], [2.19, 5.31, 44.39], [0.99, 9.45, 44.39], [-1.59, 2.15, 44.22], [0.77, 4.9, 42.3], [-0.17, 2.56, 42.14], [-1.37, 6.7, 42.14], [-7.55, 12.07, 41.99], [-1.65, 2.44, 40.05], [1.01, 9.44, 39.91], [2.17, 5.32, 39.91], [-5.13, 14.53, 39.74], [-7.5, 11.78, 37.82], [-1.35, 6.69, 37.65], [-0.19, 2.57, 37.66], [0.72, 5.19, 37.51], [-5.17, 14.82, 35.57], [2.2, 5.3, 35.43], [0.97, 9.47, 35.44], [-1.6, 2.17, 35.24], [0.74, 4.76, 33.4], [-0.38, 2.4, 32.96], [-1.3, 6.63, 33.18], [-7.59, 12.05, 33.07], [-1.47, 2.62, 30.64], [-5.62, 12.39, 31.55], [2.77, 5.74, 31.8], [-5.07, 14.73, 30.8], [-2.7, 6.53, 53.5], [-4.39, 8.22, 52.67], [-5.54, 12.18, 52.7], [-3.75, 10.4, 53.65], [-6.35, 7.62, 51.22], [-2.79, 10.79, 51.31], [-3.69, 15.01, 51.07], [-0.55, 9.4, 50.91], [-4.02, 10.67, 49.03], [-6.08, 12.18, 48.88], [-4.93, 8.05, 48.86], [-2.77, 6.28, 48.71], [-0.41, 9.03, 46.79], [-3.71, 14.94, 46.62], [-2.55, 10.83, 46.62], [-6.37, 7.94, 46.48], [-2.83, 6.57, 44.53], [-4.89, 8.06, 44.39], [-6.09, 12.2, 44.39], [-3.95, 10.41, 44.22], [-6.31, 7.66, 42.3], [-2.53, 10.81, 42.14], [-3.73, 14.95, 42.14], [-0.46, 9.32, 41.99], [-4.01, 10.69, 40.05], [-6.07, 12.19, 39.91], [-4.91, 8.07, 39.91], [-2.77, 6.28, 39.74], [-0.41, 9.03, 37.82], [-3.71, 14.94, 37.65], [-2.55, 10.83, 37.66], [-6.37, 7.94, 37.51], [-2.8, 6.57, 35.56], [-4.87, 8.06, 35.45], [-6.11, 12.22, 35.44], [-3.96, 10.43, 35.24], [-6.31, 7.53, 33.4], [-2.71, 10.68, 32.97], [-3.66, 14.88, 33.2], [-0.49, 9.3, 33.05], [-3.82, 10.93, 30.67], [-3.26, 4.12, 31.5], [-4.32, 8.51, 31.75], [-2.71, 6.47, 30.77]], "relaxed_positions_A": [[-1.17, 8.29, 6.83], [-3.53, 10.92, 6.83], [-1.17, 10.48, 7.39], [-3.53, 8.73, 7.39], [-3.53, 5.99, 8.98], [-1.17, 7.73, 8.99], [-3.53, 8.17, 9.55], [-1.17, 5.54, 9.55], [-1.18, 8.31, 12.76], [-3.54, 10.95, 12.76], [-1.18, 10.5, 13.33], [-3.54, 8.76, 13.33], [-3.54, 6.01, 14.92], [-1.18, 7.75, 14.92], [-3.54, 8.2, 15.49], [-1.18, 5.56, 15.49], [-1.18, 8.31, 18.67], [-3.54, 10.95, 18.67], [-1.18, 10.5, 19.24], [-3.54, 8.76, 19.24], [-3.54, 6.01, 20.84], [-1.18, 7.75, 20.84], [-3.54, 8.2, 21.41], [-1.18, 5.56, 21.41], [-1.2, 8.3, 24.62], [-3.56, 10.93, 24.64], [-1.2, 10.48, 25.22], [-3.56, 8.74, 25.19], [-3.55, 5.98, 26.78], [-1.21, 7.73, 26.77], [-3.55, 8.18, 27.34], [-1.19, 5.54, 27.33], [-5.89, 8.29, 6.83], [-8.25, 10.92, 6.83], [-5.89, 10.48, 7.39], [-3.53, 14.24, 7.39], [-3.53, 11.49, 8.98], [-5.89, 7.73, 8.99], [-3.53, 13.67, 9.55], [-1.17, 11.04, 9.55], [-5.9, 8.31, 12.76], [-8.27, 10.95, 12.76], [-5.9, 10.5, 13.33], [-3.54, 14.26, 13.33], [-3.54, 11.51, 14.92], [-5.9, 7.75, 14.92], [-3.54, 13.7, 15.49], [-1.18, 11.06, 15.49], [-5.9, 8.31, 18.67], [-8.27, 10.95, 18.67], [-5.9, 10.5, 19.24], [-3.54, 14.26, 19.24], [-3.54, 11.51, 20.84], [-5.9, 7.75, 20.84], [-3.54, 13.7, 21.41], [-1.18, 11.06, 21.41], [-5.93, 8.3, 24.63], [-8.29, 10.93, 24.63], [-5.93, 10.48, 25.21], [-3.56, 14.25, 25.21], [-3.56, 11.47, 26.79], [-5.92, 7.72, 26.78], [-3.55, 13.65, 27.35], [-1.19, 11.05, 27.37], [-5.89, 13.79, 6.83], [1.19, 5.42, 6.83], [3.56, 4.98, 7.39], [1.19, 3.23, 7.39], [-8.26, 11.49, 8.98], [-5.89, 13.23, 8.99], [1.2, 2.67, 9.55], [-5.89, 11.04, 9.55], [-5.9, 13.81, 12.76], [1.18, 5.44, 12.76], [3.54, 5.0, 13.33], [1.18, 3.25, 13.33], [-8.27, 11.51, 14.92], [-5.9, 13.25, 14.92], [1.18, 2.69, 15.49], [-5.9, 11.06, 15.49], [-5.9, 13.81, 18.67], [1.18, 5.44, 18.67], [3.54, 5.0, 19.24], [1.18, 3.25, 19.24], [-8.27, 11.51, 20.84], [-5.9, 13.25, 20.84], [1.18, 2.69, 21.41], [-5.9, 11.06, 21.41], [-5.93, 13.81, 24.65], [1.17, 5.43, 24.62], [3.53, 4.99, 25.2], [1.17, 3.26, 25.22], [-8.3, 11.51, 26.78], [-5.92, 13.24, 26.8], [1.17, 2.68, 27.37], [-5.94, 11.05, 27.36], [-1.17, 2.79, 6.83], [-3.53, 5.42, 6.83], [-1.17, 4.98, 7.39], [1.19, 8.73, 7.39], [1.19, 5.99, 8.98], [-1.17, 2.22, 8.99], [1.2, 8.17, 9.55], [3.56, 5.54, 9.55], [-1.18, 2.81, 12.76], [-3.54, 5.44, 12.76], [-1.18, 5.0, 13.33], [1.18, 8.76, 13.33], [1.18, 6.01, 14.92], [-1.18, 2.25, 14.92], [1.18, 8.2, 15.49], [3.54, 5.56, 15.49], [-1.18, 2.81, 18.67], [-3.54, 5.44, 18.67], [-1.18, 5.0, 19.24], [1.18, 8.76, 19.24], [1.18, 6.01, 20.84], [-1.18, 2.25, 20.84], [1.18, 8.2, 21.41], [3.54, 5.56, 21.41], [-1.19, 2.81, 24.63], [-3.56, 5.43, 24.63], [-1.2, 4.99, 25.18], [1.17, 8.75, 25.19], [1.17, 6.01, 26.77], [-1.2, 2.26, 26.78], [1.15, 8.2, 27.34], [3.52, 5.58, 27.35], [-5.05, 14.79, 53.48], [2.7, 5.47, 52.64], [-3.17, 3.93, 52.68], [-1.38, 2.15, 53.63], [0.74, 4.87, 51.2], [-0.41, 2.54, 51.29], [-1.32, 6.76, 51.05], [-7.63, 12.15, 50.89], [-1.65, 2.41, 49.01], [1.02, 9.43, 48.86], [2.17, 5.3, 48.84], [-5.12, 14.54, 48.69], [-7.48, 11.78, 46.76], [-1.34, 6.69, 46.6], [-0.18, 2.57, 46.6], [0.73, 5.19, 46.45], [-5.18, 14.82, 44.51], [2.2, 5.32, 44.37], [1.0, 9.45, 44.37], [-1.58, 2.16, 44.2], [0.78, 4.91, 42.28], [-0.16, 2.56, 42.11], [-1.36, 6.7, 42.12], [-7.54, 12.07, 41.97], [-1.64, 2.44, 40.03], [1.02, 9.44, 39.89], [2.18, 5.33, 39.89], [-5.12, 14.54, 39.72], [-7.48, 11.78, 37.8], [-1.34, 6.69, 37.63], [-0.18, 2.57, 37.64], [0.73, 5.19, 37.49], [-5.16, 14.82, 35.55], [2.21, 5.32, 35.42], [0.98, 9.47, 35.41], [-1.58, 2.18, 35.21], [0.77, 4.79, 33.38], [-0.33, 2.46, 32.93], [-1.32, 6.63, 33.14], [-7.59, 12.05, 33.04], [-1.48, 2.65, 30.64], [-5.64, 12.4, 31.53], [2.71, 5.71, 31.63], [-5.05, 14.71, 30.73], [-2.69, 6.54, 53.48], [-4.38, 8.22, 52.64], [-5.53, 12.18, 52.68], [-3.74, 10.4, 53.63], [-6.34, 7.62, 51.2], [-2.77, 10.79, 51.29], [-3.68, 15.01, 51.05], [-0.54, 9.4, 50.89], [-4.01, 10.67, 49.01], [-6.07, 12.18, 48.86], [-4.92, 8.05, 48.84], [-2.76, 6.28, 48.69], [-0.4, 9.03, 46.76], [-3.7, 14.94, 46.6], [-2.54, 10.83, 46.6], [-6.36, 7.94, 46.45], [-2.82, 6.57, 44.51], [-4.88, 8.07, 44.37], [-6.08, 12.2, 44.37], [-3.94, 10.41, 44.2], [-6.3, 7.66, 42.28], [-2.52, 10.82, 42.11], [-3.72, 14.95, 42.12], [-0.45, 9.32, 41.97], [-4.0, 10.69, 40.03], [-6.06, 12.19, 39.89], [-4.9, 8.08, 39.89], [-2.76, 6.28, 39.72], [-0.4, 9.03, 37.8], [-3.7, 14.94, 37.63], [-2.54, 10.83, 37.64], [-6.36, 7.94, 37.49], [-2.8, 6.57, 35.54], [-4.86, 8.08, 35.43], [-6.1, 12.22, 35.41], [-3.93, 10.44, 35.21], [-6.28, 7.56, 33.37], [-2.67, 10.74, 32.94], [-3.68, 14.88, 33.15], [-0.5, 9.3, 33.03], [-3.82, 10.94, 30.67], [-3.29, 4.14, 31.5], [-4.38, 8.48, 31.58], [-2.7, 6.45, 30.7]], "largest_force_eV_per_A": 0.017}, "run_times": ["structure search with the learned potential PET-MAD and D3 (216 atoms): 330 s on 16 vCPUs (AMD EPYC).", "r²SCAN+rVV10 potentials and edges of a bulk crystal in our DFT code, 2 runs (8 atoms): 3 to 7 s each on 16 vCPUs (AMD EPYC).", "HSE06 band edges of a bulk crystal in our DFT code, 2 runs (8 atoms): 5 to 14 s each on 16 vCPUs (AMD EPYC).", "r²SCAN+rVV10 relaxation of a slab in our DFT code, 3 runs (88 to 216 atoms): 169 to 1,709 s each on 16 vCPUs (Intel Xeon).", "r²SCAN+rVV10 single point of a slab in our DFT code (216 atoms): 1,196 s on 60 vCPUs (Intel Xeon).", "r²SCAN+rVV10 single point of a slab in our DFT code, 2 runs (88 to 128 atoms): 200 to 202 s each on 16 vCPUs (Intel Xeon)."]}